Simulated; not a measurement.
{"series": "Competing phases: perovskite CaTiO₃ with 2 M for Ti in 8 formula units, with its cations in a quasi-random order, stress-free", "what_changes": "M", "about": "These values are gathered from the members' own records, and the series may have further members that aren't given here. A pair of members is compared in the methods that have both. The methods disagree on it if two put it in opposite orders, each by more than any stated margin, and it's otherwise too close to tell if one is within that margin. Signs are counted likewise. A percentage is null where the mean size is within the margin. Agreement between methods doesn't show that they're right.", "quantities": [{"quantity": "its energy over the compounds into which it could split, in meV per formula unit", "methods_and_checks": ["DFT in VASP at 0 K, in small ordered cells, from structures that the learned potential PET-MAD proposed. Each functional has its own relaxations, but for HSE06, which is on the r²SCAN+rVV10 structures. For such cells it has no check against measurements. A doped cell is one arrangement in one shape of cell, either of which can decide the sign of a change."], "members": [{"member": "Hf", "note": "As the cell repeats, its added Hf atoms form endless rows of sites under 4 Å apart.", "r²SCAN+rVV10": 57.2, "PBEsol": 54.7, "LDA": 60.3, "HSE06": 54.2}, {"member": "Sn", "note": "As the cell repeats, its added Sn atoms form endless rows of sites under 4 Å apart.", "r²SCAN+rVV10": 33.5, "PBEsol": 34.2, "LDA": 34.7, "HSE06": 33.1}, {"member": "Zr", "note": "As the cell repeats, its added Zr atoms form endless rows of sites under 4 Å apart.", "r²SCAN+rVV10": 68.5, "PBEsol": 61.1, "LDA": 68.3, "HSE06": 62.3}], "agreement": {"margin": 1.5, "all methods": {"on_each_member's_sign": {"agree": 3, "disagree": 0}, "on_each_pair's_order": {"agree": 3, "disagree": 0}}, "PBEsol against r²SCAN+rVV10": {"on_each_member's_sign": {"agree": 3, "disagree": 0}, "on_each_pair's_order": {"agree": 3, "disagree": 0}, "mean_difference": -3.07, "mean_absolute_difference_as_percent_of_the_mean_size": 6.7, "mean_absolute_difference_in_changes_between_members_as_percent_of_their_mean_size": 23.1}, "LDA against r²SCAN+rVV10": {"on_each_member's_sign": {"agree": 3, "disagree": 0}, "on_each_pair's_order": {"agree": 3, "disagree": 0}, "mean_difference": 1.37, "mean_absolute_difference_as_percent_of_the_mean_size": 2.8, "mean_absolute_difference_in_changes_between_members_as_percent_of_their_mean_size": 9.4}, "HSE06 against r²SCAN+rVV10": {"on_each_member's_sign": {"agree": 3, "disagree": 0}, "on_each_pair's_order": {"agree": 3, "disagree": 0}, "mean_difference": -3.2, "mean_absolute_difference_as_percent_of_the_mean_size": 6.0, "mean_absolute_difference_in_changes_between_members_as_percent_of_their_mean_size": 16.6}}}]}